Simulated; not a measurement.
{"title": "Ordered monolayers of R–SO₃H (R = phenyl) on bare β-Ga₂O₃(010), rebuilt into ridges", "method": "Plane-wave PAW DFT in VASP 6.6.1, at 0 K with no vibrations. rev-vdW-DF2 relaxed the structures, and r²SCAN+rVV10, optB88-vdW and BEEF-vdW are single points on those. The three vdW-DFs use VASP's recommended PAW datasets at 500 eV, and r²SCAN+rVV10 harder ones at 600 eV. The single points have real-space projectors, a dipole correction and on a metal a finer mesh of k-points than the relaxations. Smearing is Gaussian, of 0.15 eV on a metal and otherwise 0.03, and energies are extrapolated to none. At each density, rigid molecules with extended chains were packed from random starts, the learned potential PET-MAD-S with D3 relaxed and varied the best of those, and DFT relaxed the lowest few. The free molecule is the lowest of up to four conformers, with its chain extended. A second search on the potential began from the lowest arrangements of the heads and their protons that it had found with ethyl tails.", "known_errors": "This kind of calculation missed our marks against measured monolayers, each of which was compared at its measured density, or else at the one with the lowest energy per molecule. For 33 layers the change of work function was off by 0.5 to 0.6 eV (69 to 87%, by the functional), mostly too negative, which is about as poor as guessing one value. Only 8 of those were measured from a clean face, and there rev-vdW-DF2 was off by 0.4 eV (56%). The tilts of 22 were off by 23° (109%), mostly too large. The thicknesses of 13 were off by 18%, and the densities of 18 by 19%, both mostly too small. The energies are unchecked. A second, harder search of 55 random layers found a packing over 0.1 eV lower for 3 of them, by up to 0.3 eV (16%). It moved their changes of work function, which depend strongly on the packing, by about 0.14 eV (12%) on average, and by up to 1.6 eV. Finer k-points moved 16 layers' energies by at most 0.02 eV (0.3% on average). The layer is a perfect crystal with at most three molecules in its cell, on a perfect face. So small a cell can space the heads unevenly, which overstates a layer's crowding. A real layer has disordered chains, domains and pinholes, and may rebuild the face, as thiolates do on Cu, Ag and Au by binding adatoms. The search started from the stated form of the head, with acidic protons free to move, so another form may be lower. No barrier to forming the layer, or to its falling apart, was calculated. The energies leave out the entropy that a gas loses on binding, and any solvent, so they don't by themselves say which density forms. ", "face": {"name": "bare β-Ga₂O₃(010), rebuilt into ridges", "made": "The slab was cut from the bulk crystal, with 6 planes, of which the lowest 2 are held. Its back is bare and relaxed. A wide search with a learned potential then found this form, in which a quarter of the top plane's Ga, each with two O, have moved on top of the rest, in rows, so that no Ga on that side has only three O. In rev-vdW-DF2, in our DFT code and a larger cell, it's 0.9 eV per nm² lower than the relaxed cut. It keeps the lattice constants of r²SCAN+rVV10, and was relaxed again in each layer's own cell.", "caveat": "A layer may bind the face as it was cut so much more strongly as to undo this form, which the search didn't try."}, "molecule": {"formula": "C₆H₆O₃S", "smiles": "OS(=O)(=O)c1ccccc1", "R": "phenyl"}, "equation": "R–SO₃H → RSO₃* + H*", "notation": "* marks what is on the face, and a negative energy is downhill from the clean face and the gas. The H* is on one of the face's anions. A tilt is from the face's normal, and the thickness runs from the clean face's highest atom to each molecule's highest, both other than H, and is averaged over the cell's molecules. The change of work function is that of the vacuum level over the face, against that under the slab. It leaves out band bending.", "layers": [{"molecules_per_nm²": 4.37, "area_per_molecule_Å²": 22.9, "molecules_in_the_cell": 3, "k_points": "2×3", "energy_of_the_equation_per_molecule_eV": {"rev-vdW-DF2": -2.39, "r²SCAN+rVV10": -2.78, "optB88-vdW": -2.7, "BEEF-vdW": -1.92}, "energy_per_area_in_rev-vdW-DF2_eV_per_nm²": -10.4, "change_of_work_function_eV": {"rev-vdW-DF2": -2.95, "r²SCAN+rVV10": -3.0, "optB88-vdW": -2.96, "BEEF-vdW": -2.88}, "tilt_of_each_tail_degrees": [33, 15, 17], "thickness_Å": 5.2, "each_molecule's_bonds_to_the_face_Å": ["O–Ga 2.02, O–Ga 2.16", "O–Ga 2.08, O–Ga 2.23, O–Ga 2.24", "O–Ga 1.97"], "packings_relaxed_with_the_potential": 479, "DFT's_other_packings_above_it_eV_per_molecule": [0.0, 0.08, 0.09]}, {"molecules_per_nm²": 2.91, "area_per_molecule_Å²": 34.4, "molecules_in_the_cell": 2, "k_points": "2×3", "energy_of_the_equation_per_molecule_eV": {"rev-vdW-DF2": -3.01, "r²SCAN+rVV10": -3.5, "optB88-vdW": -3.32, "BEEF-vdW": -2.54}, "energy_per_area_in_rev-vdW-DF2_eV_per_nm²": -8.8, "change_of_work_function_eV": {"rev-vdW-DF2": -2.86, "r²SCAN+rVV10": -2.93, "optB88-vdW": -2.87, "BEEF-vdW": -2.82}, "tilt_of_each_tail_degrees": [34, 46], "thickness_Å": 4.0, "each_molecule's_bonds_to_the_face_Å": ["O–Ga 2.13, O–Ga 2.17", "O–Ga 2.16, O–Ga 2.17"], "packings_relaxed_with_the_potential": 479, "DFT's_other_packings_above_it_eV_per_molecule": [0.0, 0.1]}, {"molecules_per_nm²": 1.46, "area_per_molecule_Å²": 68.7, "molecules_in_the_cell": 1, "k_points": "2×3", "energy_of_the_equation_per_molecule_eV": {"rev-vdW-DF2": -3.15, "r²SCAN+rVV10": -3.72, "optB88-vdW": -3.44, "BEEF-vdW": -2.61}, "energy_per_area_in_rev-vdW-DF2_eV_per_nm²": -4.6, "change_of_work_function_eV": {"rev-vdW-DF2": -2.21, "r²SCAN+rVV10": -2.28, "optB88-vdW": -2.22, "BEEF-vdW": -2.2}, "tilt_of_each_tail_degrees": [36], "thickness_Å": 3.4, "each_molecule's_bonds_to_the_face_Å": ["O–Ga 2.10, O–Ga 2.10, O–Ga 2.29"], "packings_relaxed_with_the_potential": 236, "DFT's_other_packings_above_it_eV_per_molecule": [0.09, 0.09]}], "between_the_densities": {"molecules_per_nm²_with_the_lowest_energy_per_molecule": {"rev-vdW-DF2": 1.46, "r²SCAN+rVV10": 1.46, "optB88-vdW": 1.46, "BEEF-vdW": 1.46}, "one_density_is_within_0.05_eV_of_the_lowest_in_every_method": true, "energy_of_each_added_molecule_eV": {"from 1.46 to 2.91 per nm²": {"rev-vdW-DF2": -2.9, "r²SCAN+rVV10": -3.3, "optB88-vdW": -3.2, "BEEF-vdW": -2.5}, "from 2.91 to 4.37 per nm²": {"rev-vdW-DF2": -1.1, "r²SCAN+rVV10": -1.3, "optB88-vdW": -1.5, "BEEF-vdW": -0.7}}, "note": "An added molecule's energy is a small difference between two layers, which magnifies their errors several times."}, "structure_of_one_layer": {"molecules_per_nm²": 4.37, "cell_Å": [[2.884, 11.854, 0.0], [-5.797, 0.0, 0.0], [0.0, 0.0, 36.0]], "atoms_Å": ["Ga -2.88 7.38 1.37 held", "Ga -0.05 4.48 1.37 held", "Ga 1.46 10.06 1.40 held", "Ga -4.38 1.80 1.40 held", "O -1.26 7.88 1.00 held", "O -1.66 3.98 1.00 held", "O 1.37 8.22 1.04 held", "O -4.30 3.64 1.04 held", "O -4.34 0.07 1.01 held", "O 1.42 11.79 1.01 held", "Ga -1.46 0.98 2.49 held", "Ga -1.47 10.88 2.49 held", "Ga -2.79 4.06 2.47 held", "Ga -0.13 7.80 2.47 held", "O 0.07 2.01 2.72 held", "O -2.99 9.85 2.72 held", "O -2.98 2.07 2.68 held", "O 0.05 9.79 2.68 held", "O 0.10 5.85 2.57 held", "O -3.03 6.01 2.57 held", "Ga -2.95 6.92 4.23", "Ga 0.01 4.92 4.21", "Ga 1.54 9.97 4.22", "Ga -4.48 1.90 4.28", "O -1.32 7.75 4.09", "O -1.63 4.10 4.10", "O 1.29 7.95 4.15", "O -4.22 3.90 4.15", "O -1.45 11.83 4.14", "O -1.50 0.04 4.16", "Ga -1.51 1.06 5.74", "Ga -1.46 10.84 5.72", "Ga -2.77 4.05 5.64", "Ga -0.17 7.79 5.62", "O 0.07 2.03 5.77", "O -3.06 2.12 5.69", "O 0.10 9.76 5.63", "O 0.06 5.88 5.78", "O -2.99 5.95 5.81", "Ga -2.89 6.94 7.42", "Ga -0.04 4.94 7.38", "Ga 1.45 9.97 7.10", "Ga -4.59 1.88 7.33", "O -1.30 7.86 7.17", "O -1.61 3.99 7.24", "O -1.37 11.88 7.21", "Ga -2.81 3.76 8.69", "Ga -2.87 0.02 8.62", "Ga -2.03 6.14 10.49", "Ga -0.13 8.14 8.70", "O -4.35 3.83 7.42", "O 0.01 6.05 8.92", "O -3.09 5.82 8.89", "O 1.37 8.02 7.35", "O -3.02 9.84 5.72", "O -1.45 0.01 7.25", "O -3.18 1.91 8.70", "O -2.04 4.20 10.36", "O 0.27 9.98 8.58", "O -1.63 7.90 9.83", "O -4.87 8.22 10.58", "S -3.91 8.28 11.67", "O -3.27 6.92 11.87", "O -2.91 9.34 11.55", "C -4.74 8.68 13.18", "C -5.97 9.34 13.10", "C -6.52 9.86 14.27", "C -5.85 9.73 15.48", "C -4.62 9.06 15.54", "C -4.05 8.53 14.38", "H -6.47 9.46 12.14", "H -7.48 10.38 14.21", "H -6.28 10.15 16.39", "H -4.09 8.96 16.49", "H -3.09 8.02 14.41", "O -0.03 1.82 9.18", "S -0.06 0.63 10.07", "O -1.41 0.02 10.10", "O 1.03 -0.33 9.77", "C 0.25 1.04 11.77", "C -0.68 0.67 12.74", "C -0.36 0.86 14.09", "C 0.88 1.39 14.45", "C 1.81 1.73 13.46", "C 1.50 1.55 12.11", "H -1.64 0.23 12.45", "H -1.09 0.58 14.86", "H 1.12 1.55 15.50", "H 2.78 2.14 13.74", "H 2.22 1.81 11.33", "O -6.49 6.09 11.93", "S -5.82 4.82 12.45", "O -6.83 3.79 12.72", "O -4.71 4.42 11.62", "C -5.25 5.29 14.06", "C -6.17 5.89 14.93", "C -5.81 6.07 16.27", "C -4.55 5.66 16.72", "C -3.64 5.09 15.83", "C -3.98 4.91 14.48", "H -7.14 6.20 14.56", "H -6.51 6.54 16.96", "H -4.28 5.78 17.77", "H -2.65 4.77 16.17", "H -3.27 4.48 13.77", "H -1.91 8.66 10.42", "H 0.92 5.89 9.30", "H -1.80 3.66 11.15"]}, "run_times": ["rev-vdW-DF2 relaxation of a molecule in VASP, with the learned potential PET-MAD-S choosing the steps (16 atoms): 421 s on 32 vCPUs (Intel Xeon).", "single points of a molecule in VASP, in rev-vdW-DF2, optB88-vdW, BEEF-vdW (16 atoms): 269 s on 32 vCPUs (AMD EPYC).", "single points of a molecule in VASP, in r²SCAN+rVV10 (16 atoms): 225 s on 32 vCPUs (AMD EPYC).", "search over packings with the learned potential PET-MAD-S and D3, 36 runs (84 to 108 atoms): 517 to 1,602 s each on 32 vCPUs (AMD EPYC, Intel Xeon).", "rev-vdW-DF2 relaxation in VASP, with the learned potential PET-MAD-S choosing the steps, 14 runs (60 to 108 atoms): 523 to 2,321 s each on 32 vCPUs (AMD EPYC, Intel Xeon).", "single points in VASP, in rev-vdW-DF2, optB88-vdW, BEEF-vdW, 4 runs (60 to 108 atoms): 720 to 1,231 s each on 32 vCPUs (AMD EPYC, Intel Xeon).", "single points in VASP, in r²SCAN+rVV10, 4 runs (60 to 108 atoms): 2,432 to 4,575 s each on 32 vCPUs (AMD EPYC, Intel Xeon).", "single points in VASP, in rev-vdW-DF2, with spin, 3 runs (76 to 108 atoms): 745 to 792 s each on 32 vCPUs (AMD EPYC, Intel Xeon).", "search over packings with the learned potential PET-MAD-S and D3, 18 runs (72 to 76 atoms): 237 to 519 s each on 16 vCPUs (AMD EPYC, Intel Xeon)."]}